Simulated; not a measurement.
{"material": "Ia-3 Lu₂O₃(100) on Pnma SrGd₂O₄(001)", "family": "junctions of semiconductors and insulators", "design": {"substrate": "SrGd2O4", "film": "Lu2O3", "fit": 1}, "method": "One abrupt interface between two stoichiometric slabs in vacuum, at 0 K, with the film strained to the substrate. Indices are on the axes of each space group's standard setting. Each crystal was relaxed beforehand in r²SCAN+rVV10 in VASP. The learned potential PET-MAD ranked its faces and endings, and with D3 chose the arrangement, and but for magnetic metals and some other magnets set the film's thinning and inner displacements and each slab's far face, which DFT holds as they are. r²SCAN+rVV10 in our DFT code (PAW, 480 eV, dipole correction) relaxed up to 6 Å on each side of the interface, and the same atoms of each slab alone, for up to three pairs of endings. The values are those of the pair with the highest work of separation less the cost of its two cuts, which is the potential's less what the bare slabs gain in DFT. Band edges are those of the unstrained bulk crystals in HSE06, plus any spin–orbit shift from r²SCAN in VASP, lined up by the atoms' potentials in each slab's middle, and followed to the interface along any field there.", "check_against_measurements": {"summary": "The valence offsets were compared with published measurements on 103 pairs, whatever face was measured, and the conduction offsets on 40, many of them derived from measured gaps. They were 0.91 and 0.93 eV off (root mean square). Half of the valence offsets were within 0.38 eV, but 19 missed by over 1 eV, and the worst by 3.9 eV. Sorted afterwards, those with a face that is said to be made neutral by a partly filled plane, or with a warning of a field, did no better than predicting no change, and those with a gap of over 6 eV were about 1.2 eV off. The work and the dipole are unchecked. About a fifth of the library was added after this comparison: most of its magnets, ordered alloys and semimetals, every crystal of over 24 atoms, and those with Pr, Nd or a noble gas.", "properties": {"valence offset": {"bar": "missed, with a mean error in a change of 0.92 eV, against a bar of 0.35 and 1.76 for predicting no change", "least_change_taken_as_resolved": "0.95 eV"}, "conduction offset": {"bar": "missed, with a mean error in a change of 0.70 eV, against a bar of 0.35 and 1.42 for predicting no change", "least_change_taken_as_resolved": "0.95 eV"}}}, "warnings": ["The 4f electrons of Gd and Lu are held in the core, as for a trivalent atom, by pslibrary's PAW files with an added f projector that was set by agreement with VASP.", "Only those faces of SrGd₂O₄ that have small cells were tried, so it may have one of lower energy.", "Only those faces of Lu₂O₃ that have small cells were tried, so it may have one of lower energy.", "Nothing tests how far the two crystals would react in time, or whether this interface could be grown. Other faces, endings or oxygen contents can give very different values."], "caution": "Some of these results are doubtful; see the notes after them.", "substrate": {"formula": "SrGd2O4", "space_group": "Pnma", "face": "(001)", "cells_in_the_ending": 1, "outer_planes_before_relaxing": "O, O at 0.4 Å, Sr at 0.8 Å, Gd₂ at 1.3 Å", "on_the_relaxed_bare_face": "each element's outermost atom lies at a depth of 0.0 Å for O, 0.8 Å for Sr and 0.9 Å for Gd", "hse06_gap_eV": 5.09, "r2scan_rvv10_gap_without_spin_orbit_coupling_eV": 4.07, "spin_orbit_coupling_included": true, "bare_ionisation_energy_eV": 6.23, "bare_electron_affinity_eV": 1.14}, "film": {"formula": "Lu2O3", "space_group": "Ia-3", "face": "(100)", "cells_in_the_ending": 1, "outer_planes_before_relaxing": "O, Lu₂ at 1.2 Å, Lu₂ at 1.6 Å, O₇ at 2.4 Å (the cut goes through a plane of O₈, and leaves it partly filled, with O)", "on_the_relaxed_bare_face": "each element's outermost atom lies at a depth of 0.0 Å for O and 1.2 Å for Lu", "note": "The lattice lengths are the unstrained crystal's, and the bare levels the strained film's.", "hse06_gap_eV": 5.72, "r2scan_rvv10_gap_without_spin_orbit_coupling_eV": 4.64, "spin_orbit_coupling_included": true, "bare_ionisation_energy_eV": 5.76, "bare_electron_affinity_eV": 0.05}, "fit": "1 cell of Lu₂O₃(100) on 3 of SrGd₂O₄(001), with [010] along [100], in 104.1 Å² and 328 atoms; the film is strained by +1.1% and −1.8% in the plane and +0.4% along its normal", "values": {"valence_offset_eV": -0.04, "conduction_offset_eV": 0.59, "work_of_separation_J_per_m2": 1.84, "shortest_distance_across_A": 2.05, "interface_dipole_eV": -0.51, "alignment": "between types I and II, as the two valence edges are nearly level"}, "standard_errors": {}, "definitions": {"valence_offset_eV": "The film's valence edge less the substrate's.", "conduction_offset_eV": "The film's conduction edge less the substrate's.", "work_of_separation_J_per_m2": "The energy to part the interface into two relaxed slabs, with the film still strained.", "shortest_distance_across_A": "The shortest distance between an atom of the substrate and one of the film.", "interface_dipole_eV": "How far joining raises the film's levels against the substrate's, from where a common vacuum level puts them."}, "search": ["the learned potential PET-MAD, with D3's dispersion, relaxed 30 placings of 2 pairs of endings, and has a work of separation of 1.89 J/m² for this one", "SrGd₂O₄ ends, before relaxing and in one cell of its face, in O, O at 0.4 Å, Sr at 0.8 Å, Gd₂ at 1.3 Å", "Lu₂O₃ ends, before relaxing and in one cell of its face, in O, Lu₂ at 1.2 Å, Lu₂ at 1.6 Å, O₇ at 2.4 Å (the cut goes through a plane of O₈, and leaves it partly filled, with O)", "the potential has no spin, and was given Y in place of Gd"], "other_endings": ["in the same DFT with Lu₂O₃ ending in O₂, Lu₂ at 1.2 Å, Lu₂ at 1.6 Å, O₆ at 2.4 Å (the cut goes through a plane of O₈, and leaves it partly filled, with O₂), which ranks 0.25 J/m² behind: valence offset −0.46 eV, conduction offset +0.17 eV, dipole +1.11 eV and work of separation 1.53 J/m², with a bare ionisation energy of 7.80 eV for Lu₂O₃ and Lu–O nearest across (its joined cell's furthest atom, of O, moved 0.43 Å; less sure, for states deep in a bare slab's gap)"], "bonding": "shortest distance across 2.05 Å (Lu–O, the film's atom first); contacts within 1.17 times their covalent radii and 0.7 Å of both atoms' shortest: Lu–O 7.7 per nm² at 2.05–2.70 Å, O–Gd 1.0 per nm² at 2.16 Å, O–Sr 6.7 per nm² at 2.36–2.68 Å", "structure": {"cell_A": [[0.0, 10.054, 0.0], [-10.351, 0.0, 0.0], [0.0, 0.0, 60.48]], "symbols": "O O Sr Gd Gd O O O O Gd Gd Sr O O O O Sr Gd Gd O O O O Gd Gd Sr O O O O Sr Gd Gd O O O O Gd Gd Sr O O O O Sr Gd Gd O O O O Gd Gd Sr O O O O Sr Gd Gd O O O O Gd Gd Sr O O O O Sr Gd Gd O O O O Gd Gd Sr O O O O Sr Gd Gd O O O O Gd Gd Sr O O O O Sr Gd Gd O O O O Gd Gd Sr O O O O Sr Gd Gd O O O O Gd Gd Sr O O O O Sr Gd Gd O O O O Gd Gd Sr O O O O Sr Gd Gd O O O O Gd Gd Sr O O O O Sr Gd Gd O O O O Gd Gd Sr O O O Lu Lu Lu Lu O O O O O O O O O O O Lu Lu Lu Lu Lu Lu Lu Lu O O O O O O O O O O O O Lu Lu Lu Lu Lu Lu Lu Lu O O O O O O O O O O O O Lu Lu Lu Lu Lu Lu Lu Lu O O O O O O O O O O O O Lu Lu Lu Lu Lu Lu Lu Lu O O O O O O O O O O O O Lu Lu Lu Lu Lu Lu Lu Lu O O O O O O O O O O O O Lu Lu Lu Lu Lu Lu Lu Lu O O O O O O O O O O O O Lu Lu Lu Lu Lu Lu Lu Lu O O O O O O O O O O O Lu Lu Lu Lu O", "substrate_atoms": 168, "positions_from_the_learned_potential_A": [[-6.04, 5.3, 7.38], [-4.31, 2.18, 8.01], [-6.04, 7.5, 8.14], [-4.31, 4.38, 8.3], [-6.04, 0.98, 8.5], [-4.31, 9.36, 8.6], [-4.31, 6.48, 9.62], [-6.04, 3.81, 9.99], [-6.04, 0.71, 10.64], [-4.31, 9.22, 11.02], [-6.04, 5.78, 11.07], [-4.31, 2.59, 11.4], [-6.04, 7.95, 11.83], [-4.31, 5.13, 12.27], [-4.31, 0.11, 13.07], [-6.04, 2.87, 13.51], [-4.31, 7.54, 13.87], [-6.04, 0.75, 14.32], [-4.31, 4.19, 14.34], [-6.04, 5.76, 14.71], [-6.04, 8.74, 15.45], [-4.31, 1.31, 15.88], [-4.31, 4.3, 16.61], [-6.04, 5.86, 16.99], [-4.31, 9.31, 17.01], [-6.04, 2.51, 17.45], [-4.31, 7.18, 17.81], [-6.04, 9.95, 18.26], [-6.04, 4.92, 19.06], [-4.31, 2.15, 19.5], [-6.04, 7.54, 19.86], [-4.31, 4.28, 20.31], [-6.04, 0.83, 20.33], [-4.31, 9.33, 20.7], [-4.31, 6.34, 21.44], [-6.04, 3.72, 21.87], [-6.04, 0.73, 22.6], [-4.31, 9.22, 22.98], [-6.04, 5.77, 23.0], [-4.31, 2.51, 23.44], [-6.04, 7.9, 23.81], [-4.31, 5.13, 24.25], [-4.26, 0.12, 24.96], [-6.05, 2.94, 25.49], [-4.29, 7.55, 25.83], [-6.03, 0.76, 26.08], [-4.3, 4.2, 26.32], [-6.08, 5.8, 26.63], [-6.06, 8.76, 27.27], [-4.4, 1.35, 27.59], [-4.53, 4.44, 28.58], [-6.04, 6.1, 28.79], [-4.27, 9.4, 28.7], [-5.98, 2.54, 29.05], [-4.26, 7.3, 29.36], [-6.0, 0.21, 29.9], [-2.59, 5.3, 7.38], [-0.86, 2.18, 8.01], [-2.59, 7.5, 8.14], [-0.86, 4.38, 8.3], [-2.59, 0.98, 8.5], [-0.86, 9.36, 8.6], [-0.86, 6.48, 9.62], [-2.59, 3.81, 9.99], [-2.59, 0.71, 10.64], [-0.86, 9.22, 11.02], [-2.59, 5.78, 11.07], [-0.86, 2.59, 11.4], [-2.59, 7.95, 11.83], [-0.86, 5.13, 12.27], [-0.86, 0.11, 13.07], [-2.59, 2.87, 13.51], [-0.86, 7.54, 13.87], [-2.59, 0.75, 14.32], [-0.86, 4.19, 14.34], [-2.59, 5.76, 14.71], [-2.59, 8.74, 15.45], [-0.86, 1.31, 15.88], [-0.86, 4.3, 16.61], [-2.59, 5.86, 16.99], [-0.86, 9.31, 17.01], [-2.59, 2.51, 17.45], [-0.86, 7.18, 17.81], [-2.59, 9.95, 18.26], [-2.59, 4.92, 19.06], [-0.86, 2.15, 19.5], [-2.59, 7.54, 19.86], [-0.86, 4.28, 20.31], [-2.59, 0.83, 20.33], [-0.86, 9.33, 20.7], [-0.86, 6.34, 21.44], [-2.59, 3.72, 21.87], [-2.59, 0.73, 22.6], [-0.86, 9.22, 22.98], [-2.59, 5.77, 23.0], [-0.86, 2.51, 23.44], [-2.59, 7.9, 23.81], [-0.86, 5.13, 24.25], [-0.85, 0.18, 24.97], [-2.59, 2.94, 25.44], [-0.89, 7.61, 25.89], [-2.54, 0.83, 26.29], [-0.88, 4.2, 26.19], [-2.49, 5.59, 26.84], [-2.56, 8.84, 27.27], [-0.83, 1.2, 27.73], [-0.48, 4.47, 29.84], [-2.73, 5.68, 29.15], [-0.79, 9.33, 28.97], [-2.12, 1.58, 31.53], [-0.98, 7.16, 29.7], [-2.65, 9.73, 30.12], [-9.49, 5.3, 7.38], [-7.76, 2.18, 8.01], [-9.49, 7.5, 8.14], [-7.76, 4.38, 8.3], [-9.49, 0.98, 8.5], [-7.76, 9.36, 8.6], [-7.76, 6.48, 9.62], [-9.49, 3.81, 9.99], [-9.49, 0.71, 10.64], [-7.76, 9.22, 11.02], [-9.49, 5.78, 11.07], [-7.76, 2.59, 11.4], [-9.49, 7.95, 11.83], [-7.76, 5.13, 12.27], [-7.76, 0.11, 13.07], [-9.49, 2.87, 13.51], [-7.76, 7.54, 13.87], [-9.49, 0.75, 14.32], [-7.76, 4.19, 14.34], [-9.49, 5.76, 14.71], [-9.49, 8.74, 15.45], [-7.76, 1.31, 15.88], [-7.76, 4.3, 16.61], [-9.49, 5.86, 16.99], [-7.76, 9.31, 17.01], [-9.49, 2.51, 17.45], [-7.76, 7.18, 17.81], [-9.49, 9.95, 18.26], [-9.49, 4.92, 19.06], [-7.76, 2.15, 19.5], [-9.49, 7.54, 19.86], [-7.76, 4.28, 20.31], [-9.49, 0.83, 20.33], [-7.76, 9.33, 20.7], [-7.76, 6.34, 21.44], [-9.49, 3.72, 21.87], [-9.49, 0.73, 22.6], [-7.76, 9.22, 22.98], [-9.49, 5.77, 23.0], [-7.76, 2.51, 23.44], [-9.49, 7.9, 23.81], [-7.76, 5.13, 24.25], [-7.81, 0.1, 24.98], [-9.48, 2.93, 25.46], [-7.78, 7.56, 25.78], [-9.52, 0.83, 26.27], [-7.77, 4.19, 26.34], [-9.58, 5.67, 26.77], [-9.49, 8.78, 27.35], [-7.67, 1.37, 27.63], [-7.69, 4.46, 28.72], [-9.49, 5.94, 28.91], [-7.75, 9.47, 28.7], [-9.11, 2.77, 30.93], [-7.81, 7.29, 29.55], [-9.28, 9.7, 30.24], [-4.91, 4.23, 53.1], [-8.86, 3.2, 51.9], [-3.78, 3.02, 51.89], [-0.75, 0.3, 51.57], [-5.68, 5.5, 51.65], [-1.92, 2.12, 51.18], [-4.35, 6.98, 50.89], [-7.24, 3.84, 50.96], [-9.78, 8.92, 50.91], [-9.99, 4.45, 50.82], [-4.74, 1.62, 50.81], [-6.66, 9.71, 50.66], [-7.14, 6.59, 50.46], [-2.04, 9.37, 50.36], [-4.48, 4.28, 50.33], [-9.57, 1.63, 50.78], [-5.95, 2.81, 49.48], [-5.84, 8.1, 49.7], [-0.6, 8.11, 49.37], [-0.74, 3.02, 49.49], [-8.34, 0.02, 49.66], [-3.43, 5.88, 49.36], [-3.36, 0.73, 49.48], [-8.39, 5.27, 49.47], [-4.38, 9.29, 48.4], [-9.59, 6.69, 48.41], [-7.45, 1.63, 48.43], [-2.17, 4.28, 48.49], [-10.03, 9.45, 48.09], [-1.75, 1.54, 48.17], [-6.92, 4.37, 48.12], [-4.86, 6.54, 48.05], [-9.75, 3.91, 48.02], [-7.22, 8.88, 48.03], [-4.59, 1.97, 47.98], [-2.04, 7.03, 48.1], [-0.71, 5.47, 47.22], [-5.94, 0.39, 47.23], [-3.65, 7.99, 46.86], [-2.99, 2.95, 46.89], [-8.17, 2.96, 46.89], [-8.78, 8.01, 46.87], [-5.91, 5.46, 46.53], [-0.72, 0.46, 46.54], [-7.25, 7.02, 45.73], [-9.74, 1.99, 45.73], [-2.07, 8.95, 45.73], [-4.56, 3.92, 45.73], [-6.93, 1.52, 45.62], [-4.88, 9.42, 45.62], [-10.05, 6.54, 45.62], [-1.75, 4.4, 45.62], [-2.19, 1.65, 45.28], [-7.36, 4.26, 45.28], [-9.62, 9.29, 45.28], [-4.45, 6.68, 45.28], [-0.73, 7.98, 44.28], [-0.73, 2.96, 44.28], [-5.9, 2.96, 44.28], [-5.9, 7.98, 44.28], [-3.32, 5.13, 44.28], [-8.49, 0.78, 44.28], [-8.49, 5.81, 44.28], [-3.32, 0.11, 44.28], [-9.62, 4.26, 43.28], [-4.45, 1.65, 43.28], [-2.19, 6.68, 43.28], [-7.36, 9.29, 43.28], [-4.88, 4.4, 42.94], [-6.93, 6.54, 42.94], [-1.75, 9.42, 42.94], [-10.05, 1.52, 42.94], [-4.56, 8.95, 42.83], [-2.07, 3.92, 42.83], [-9.74, 7.02, 42.83], [-7.25, 1.99, 42.83], [-5.9, 0.44, 42.05], [-0.73, 5.47, 42.05], [-8.83, 2.96, 41.71], [-8.15, 7.98, 41.71], [-2.98, 7.98, 41.71], [-3.65, 2.96, 41.71], [-0.73, 0.44, 41.37], [-5.9, 5.47, 41.37], [-2.07, 1.99, 40.59], [-4.56, 7.02, 40.59], [-7.25, 3.92, 40.59], [-9.74, 8.95, 40.59], [-1.75, 6.54, 40.48], [-10.05, 4.4, 40.48], [-4.88, 1.52, 40.48], [-6.93, 9.42, 40.48], [-7.36, 6.68, 40.14], [-2.19, 9.29, 40.14], [-4.44, 4.26, 40.14], [-9.62, 1.65, 40.14], [-5.9, 2.96, 39.14], [-5.9, 7.98, 39.14], [-0.73, 7.98, 39.14], [-0.73, 2.96, 39.14], [-8.49, 0.11, 39.14], [-3.32, 5.81, 39.14], [-3.32, 0.78, 39.14], [-8.49, 5.13, 39.14], [-4.45, 9.29, 38.13], [-9.62, 6.68, 38.13], [-7.36, 1.65, 38.13], [-2.19, 4.26, 38.13], [-10.05, 9.42, 37.8], [-1.75, 1.52, 37.8], [-6.93, 4.4, 37.8], [-4.88, 6.54, 37.8], [-9.74, 3.92, 37.69], [-7.25, 8.95, 37.69], [-4.56, 1.99, 37.69], [-2.07, 7.02, 37.69], [-0.73, 5.5, 36.89], [-5.91, 0.42, 36.9], [-3.66, 7.94, 36.54], [-3.0, 2.99, 36.53], [-8.15, 2.96, 36.58], [-8.81, 7.97, 36.54], [-5.89, 5.44, 36.19], [-0.7, 0.48, 36.25], [-7.23, 6.97, 35.45], [-9.69, 2.01, 35.46], [-2.05, 8.99, 35.53], [-4.57, 3.88, 35.23], [-6.91, 1.5, 35.25], [-4.93, 9.37, 35.34], [-10.02, 6.55, 35.31], [-1.82, 4.49, 35.33], [-2.17, 1.69, 35.0], [-7.38, 4.22, 34.94], [-9.53, 9.35, 35.0], [-4.46, 6.61, 34.93], [-0.69, 8.11, 34.0], [-0.62, 3.09, 34.05], [-5.99, 2.85, 33.97], [-5.94, 7.87, 33.94], [-3.25, 5.11, 33.8], [-8.62, 0.86, 33.85], [-8.51, 5.77, 33.88], [-3.33, 0.09, 34.11], [-9.67, 4.34, 32.8], [-4.41, 1.63, 32.91], [-2.06, 6.74, 33.25], [-7.37, 9.36, 32.94], [-7.05, 6.61, 32.57], [-1.88, 9.44, 32.75], [-10.24, 1.59, 32.66], [-4.58, 8.82, 32.53], [-2.04, 3.76, 32.63], [-9.84, 7.09, 32.46], [-7.2, 2.09, 32.33], [-5.86, 0.41, 31.94], [-0.92, 5.46, 31.77], [-8.32, 8.05, 31.51], [-2.95, 7.96, 31.5], [-3.09, 5.75, 31.25]], "relaxed_positions_A": [[-6.04, 5.3, 7.38], [-4.31, 2.18, 8.01], [-6.04, 7.5, 8.14], [-4.31, 4.38, 8.3], [-6.04, 0.98, 8.5], [-4.31, 9.36, 8.6], [-4.31, 6.48, 9.62], [-6.04, 3.81, 9.99], [-6.04, 0.71, 10.64], [-4.31, 9.22, 11.02], [-6.04, 5.78, 11.07], [-4.31, 2.59, 11.4], [-6.04, 7.95, 11.83], [-4.31, 5.13, 12.27], [-4.31, 0.11, 13.07], [-6.04, 2.87, 13.51], [-4.31, 7.54, 13.87], [-6.04, 0.75, 14.32], [-4.31, 4.19, 14.34], [-6.04, 5.76, 14.71], [-6.04, 8.74, 15.45], [-4.31, 1.31, 15.88], [-4.31, 4.3, 16.61], [-6.04, 5.86, 16.99], [-4.31, 9.31, 17.01], [-6.04, 2.51, 17.45], [-4.31, 7.18, 17.81], [-6.04, 9.95, 18.26], [-6.04, 4.92, 19.06], [-4.31, 2.15, 19.5], [-6.04, 7.54, 19.86], [-4.31, 4.28, 20.31], [-6.04, 0.83, 20.33], [-4.31, 9.33, 20.7], [-4.31, 6.34, 21.44], [-6.04, 3.72, 21.87], [-6.04, 0.73, 22.6], [-4.31, 9.22, 22.98], [-6.04, 5.77, 23.0], [-4.31, 2.51, 23.44], [-6.04, 7.9, 23.81], [-4.31, 5.13, 24.25], [-4.25, 0.1, 25.01], [-6.05, 2.93, 25.44], [-4.27, 7.55, 25.84], [-6.02, 0.77, 26.12], [-4.31, 4.18, 26.35], [-6.07, 5.81, 26.63], [-6.05, 8.71, 27.36], [-4.41, 1.44, 27.63], [-4.55, 4.47, 28.62], [-6.03, 6.2, 28.81], [-4.26, 9.44, 28.77], [-5.98, 2.61, 29.15], [-4.21, 7.34, 29.47], [-6.0, 0.29, 29.97], [-2.59, 5.3, 7.38], [-0.86, 2.18, 8.01], [-2.59, 7.5, 8.14], [-0.86, 4.38, 8.3], [-2.59, 0.98, 8.5], [-0.86, 9.36, 8.6], [-0.86, 6.48, 9.62], [-2.59, 3.81, 9.99], [-2.59, 0.71, 10.64], [-0.86, 9.22, 11.02], [-2.59, 5.78, 11.07], [-0.86, 2.59, 11.4], [-2.59, 7.95, 11.83], [-0.86, 5.13, 12.27], [-0.86, 0.11, 13.07], [-2.59, 2.87, 13.51], [-0.86, 7.54, 13.87], [-2.59, 0.75, 14.32], [-0.86, 4.19, 14.34], [-2.59, 5.76, 14.71], [-2.59, 8.74, 15.45], [-0.86, 1.31, 15.88], [-0.86, 4.3, 16.61], [-2.59, 5.86, 16.99], [-0.86, 9.31, 17.01], [-2.59, 2.51, 17.45], [-0.86, 7.18, 17.81], [-2.59, 9.95, 18.26], [-2.59, 4.92, 19.06], [-0.86, 2.15, 19.5], [-2.59, 7.54, 19.86], [-0.86, 4.28, 20.31], [-2.59, 0.83, 20.33], [-0.86, 9.33, 20.7], [-0.86, 6.34, 21.44], [-2.59, 3.72, 21.87], [-2.59, 0.73, 22.6], [-0.86, 9.22, 22.98], [-2.59, 5.77, 23.0], [-0.86, 2.51, 23.44], [-2.59, 7.9, 23.81], [-0.86, 5.13, 24.25], [-0.85, 0.19, 25.0], [-2.58, 2.95, 25.41], [-0.89, 7.63, 25.92], [-2.54, 0.86, 26.33], [-0.88, 4.21, 26.22], [-2.51, 5.64, 26.86], [-2.54, 8.85, 27.33], [-0.82, 1.25, 27.8], [-0.49, 4.51, 29.92], [-2.71, 5.66, 29.24], [-0.79, 9.35, 29.07], [-2.11, 1.57, 31.67], [-1.0, 7.2, 29.87], [-2.66, 9.76, 30.23], [-9.49, 5.3, 7.38], [-7.76, 2.18, 8.01], [-9.49, 7.5, 8.14], [-7.76, 4.38, 8.3], [-9.49, 0.98, 8.5], [-7.76, 9.36, 8.6], [-7.76, 6.48, 9.62], [-9.49, 3.81, 9.99], [-9.49, 0.71, 10.64], [-7.76, 9.22, 11.02], [-9.49, 5.78, 11.07], [-7.76, 2.59, 11.4], [-9.49, 7.95, 11.83], [-7.76, 5.13, 12.27], [-7.76, 0.11, 13.07], [-9.49, 2.87, 13.51], [-7.76, 7.54, 13.87], [-9.49, 0.75, 14.32], [-7.76, 4.19, 14.34], [-9.49, 5.76, 14.71], [-9.49, 8.74, 15.45], [-7.76, 1.31, 15.88], [-7.76, 4.3, 16.61], [-9.49, 5.86, 16.99], [-7.76, 9.31, 17.01], [-9.49, 2.51, 17.45], [-7.76, 7.18, 17.81], [-9.49, 9.95, 18.26], [-9.49, 4.92, 19.06], [-7.76, 2.15, 19.5], [-9.49, 7.54, 19.86], [-7.76, 4.28, 20.31], [-9.49, 0.83, 20.33], [-7.76, 9.33, 20.7], [-7.76, 6.34, 21.44], [-9.49, 3.72, 21.87], [-9.49, 0.73, 22.6], [-7.76, 9.22, 22.98], [-9.49, 5.77, 23.0], [-7.76, 2.51, 23.44], [-9.49, 7.9, 23.81], [-7.76, 5.13, 24.25], [-7.82, 0.08, 25.03], [-9.48, 2.94, 25.43], [-7.79, 7.55, 25.79], [-9.52, 0.86, 26.31], [-7.77, 4.17, 26.39], [-9.56, 5.71, 26.79], [-9.5, 8.77, 27.42], [-7.66, 1.47, 27.67], [-7.69, 4.52, 28.76], [-9.49, 6.0, 28.97], [-7.75, 9.52, 28.77], [-9.12, 2.8, 31.04], [-7.81, 7.34, 29.66], [-9.27, 9.73, 30.35], [-4.92, 4.24, 53.1], [-8.87, 3.22, 51.9], [-3.79, 3.04, 51.89], [-0.76, 0.32, 51.57], [-5.68, 5.52, 51.65], [-1.93, 2.13, 51.18], [-4.36, 6.99, 50.89], [-7.24, 3.86, 50.96], [-9.78, 8.94, 50.91], [-9.99, 4.46, 50.82], [-4.75, 1.64, 50.82], [-6.66, 9.73, 50.66], [-7.15, 6.61, 50.46], [-2.05, 9.38, 50.36], [-4.48, 4.29, 50.33], [-9.58, 1.65, 50.78], [-5.96, 2.83, 49.48], [-5.85, 8.12, 49.71], [-0.61, 8.13, 49.37], [-0.75, 3.03, 49.49], [-8.35, 0.04, 49.66], [-3.44, 5.89, 49.36], [-3.37, 0.75, 49.48], [-8.4, 5.28, 49.48], [-4.39, 9.31, 48.4], [-9.6, 6.71, 48.41], [-7.46, 1.65, 48.43], [-2.18, 4.3, 48.5], [-10.04, 9.47, 48.09], [-1.75, 1.56, 48.17], [-6.93, 4.39, 48.12], [-4.87, 6.56, 48.05], [-9.76, 3.93, 48.02], [-7.23, 8.9, 48.03], [-4.6, 1.99, 47.98], [-2.05, 7.05, 48.1], [-0.71, 5.49, 47.22], [-5.95, 0.41, 47.23], [-3.66, 8.01, 46.86], [-3.0, 2.97, 46.89], [-8.17, 2.97, 46.89], [-8.79, 8.03, 46.87], [-5.92, 5.48, 46.53], [-0.73, 0.48, 46.54], [-7.25, 7.04, 45.73], [-9.74, 2.01, 45.73], [-2.08, 8.97, 45.73], [-4.57, 3.94, 45.73], [-6.93, 1.53, 45.62], [-4.89, 9.44, 45.62], [-10.06, 6.56, 45.62], [-1.76, 4.42, 45.62], [-2.19, 1.67, 45.29], [-7.37, 4.28, 45.29], [-9.63, 9.31, 45.29], [-4.45, 6.7, 45.29], [-0.73, 8.0, 44.28], [-0.73, 2.97, 44.28], [-5.91, 2.98, 44.28], [-5.91, 8.0, 44.28], [-3.32, 5.15, 44.28], [-8.5, 0.8, 44.28], [-8.5, 5.82, 44.28], [-3.32, 0.13, 44.28], [-9.63, 4.28, 43.28], [-4.45, 1.67, 43.28], [-2.19, 6.7, 43.28], [-7.37, 9.31, 43.28], [-4.89, 4.42, 42.94], [-6.93, 6.56, 42.94], [-1.76, 9.44, 42.94], [-10.06, 1.53, 42.94], [-4.57, 8.97, 42.83], [-2.08, 3.94, 42.83], [-9.74, 7.04, 42.83], [-7.25, 2.01, 42.83], [-5.91, 0.46, 42.05], [-0.73, 5.49, 42.05], [-8.84, 2.97, 41.71], [-8.16, 8.0, 41.71], [-2.98, 8.0, 41.71], [-3.66, 2.97, 41.71], [-0.73, 0.46, 41.37], [-5.91, 5.49, 41.37], [-2.08, 2.01, 40.59], [-4.57, 7.04, 40.59], [-7.25, 3.94, 40.59], [-9.74, 8.97, 40.59], [-1.76, 6.56, 40.48], [-10.06, 4.42, 40.48], [-4.89, 1.53, 40.48], [-6.93, 9.44, 40.48], [-7.37, 6.7, 40.14], [-2.19, 9.31, 40.14], [-4.45, 4.28, 40.14], [-9.63, 1.67, 40.14], [-5.91, 2.98, 39.14], [-5.91, 8.0, 39.14], [-0.73, 8.0, 39.14], [-0.73, 2.97, 39.14], [-8.5, 0.13, 39.14], [-3.32, 5.82, 39.14], [-3.32, 0.8, 39.14], [-8.5, 5.15, 39.14], [-4.45, 9.31, 38.14], [-9.63, 6.7, 38.14], [-7.37, 1.67, 38.14], [-2.19, 4.28, 38.14], [-10.06, 9.44, 37.8], [-1.76, 1.53, 37.8], [-6.93, 4.42, 37.8], [-4.89, 6.56, 37.8], [-9.74, 3.94, 37.69], [-7.25, 8.97, 37.69], [-4.57, 2.01, 37.69], [-2.08, 7.04, 37.69], [-0.74, 5.52, 36.92], [-5.92, 0.43, 36.93], [-3.68, 7.95, 36.57], [-2.99, 2.99, 36.54], [-8.15, 2.98, 36.6], [-8.82, 7.99, 36.57], [-5.9, 5.46, 36.19], [-0.71, 0.49, 36.26], [-7.25, 6.98, 35.48], [-9.69, 2.02, 35.5], [-2.07, 9.0, 35.57], [-4.57, 3.92, 35.25], [-6.93, 1.52, 35.3], [-4.95, 9.37, 35.37], [-10.03, 6.58, 35.36], [-1.81, 4.48, 35.37], [-2.17, 1.69, 35.02], [-7.37, 4.25, 34.97], [-9.56, 9.36, 35.03], [-4.47, 6.63, 34.96], [-0.71, 8.11, 34.06], [-0.62, 3.1, 34.12], [-5.99, 2.85, 34.04], [-5.95, 7.89, 33.99], [-3.23, 5.13, 33.85], [-8.61, 0.87, 33.93], [-8.52, 5.81, 33.95], [-3.35, 0.08, 34.17], [-9.69, 4.38, 32.9], [-4.44, 1.62, 33.02], [-2.04, 6.73, 33.31], [-7.36, 9.38, 33.01], [-7.07, 6.65, 32.65], [-1.9, 9.42, 32.82], [-10.22, 1.61, 32.75], [-4.59, 8.83, 32.59], [-2.01, 3.78, 32.7], [-9.83, 7.1, 32.55], [-7.2, 2.1, 32.42], [-5.86, 0.43, 32.02], [-0.91, 5.49, 31.86], [-8.33, 8.08, 31.61], [-2.96, 7.96, 31.57], [-3.13, 5.74, 31.37]], "largest_force_eV_per_A": 0.024}, "notes_on_the_results": {"known_limit": "Where our DFT code holds a lanthanide's 4f shell in the core, it uses pslibrary's PAW files with an added f projector. That projector was set by agreement with VASP, so a repeat in VASP isn't wholly independent. ", "warnings": ["Alone, the slab of Lu₂O₃ has states deep in its gap, as a face that isn't fully reconstructed does. Its bare levels, the dipole and the work may therefore be far from a real surface's, and so may the line-up where the crystals hardly bond.", "The joined cell has rearranged, moving an atom of Sr in SrGd₂O₄ by 2.5 Å and an atom of O in Lu₂O₃ by 2.0 Å, and another search could end elsewhere.", "The crystals have begun to react or mix, and the values include that. These atoms have lost at least half of their shortest bonds to their own crystal, and are bonded to the other: 1 Sr of SrGd₂O₄ (from O to O)."]}, "run_times": ["structure search with the learned potential PET-MAD and D3 (328 atoms): 1,086 s on 16 vCPUs (AMD EPYC).", "r²SCAN+rVV10 potentials and edges of a bulk crystal in our DFT code, 2 runs (28 to 40 atoms): 7 to 13 s each on 16 vCPUs (AMD EPYC).", "HSE06 band edges of a bulk crystal in our DFT code, 2 runs (28 to 40 atoms): 85 to 102 s each on 60 vCPUs (AMD EPYC).", "r²SCAN+rVV10 relaxation of a slab in our DFT code, 2 runs (328 atoms): 3,409 to 4,372 s each on 60 vCPUs (Intel Xeon).", "r²SCAN+rVV10 single point of a slab in our DFT code, 2 runs (328 atoms): 835 to 852 s each on 60 vCPUs (Intel Xeon).", "r²SCAN+rVV10 relaxation of a slab in our DFT code, 3 runs (160 to 168 atoms): 697 to 1,708 s each on 16 vCPUs (AMD EPYC, Intel Xeon).", "r²SCAN+rVV10 single point of a slab in our DFT code, 3 runs (160 to 168 atoms): 299 to 381 s each on 16 vCPUs (Intel Xeon).", "r²SCAN+rVV10 relaxation of a slab in our DFT code, with no result as it stopped with an error, 4 runs: 3 to 5 s each on 16 vCPUs (AMD EPYC, Intel Xeon).", "r²SCAN+rVV10 single point of a slab in our DFT code, with no result as it stopped with an error, 4 runs: 4 to 5 s each on 16 vCPUs (Intel Xeon)."]}